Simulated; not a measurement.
{"formula": "V9S8", "space_group": "P1", "property": "Bader charges", "method": {"name": "r²SCAN, with Bader's analysis of the density", "program": "our DFT code", "known_error": "In our tests on over 100 crystals, our DFT code's and VASP's mean charges of an element differed by 0.01 e in the median, and by about 0.3 e at most, in perchlorates, where our DFT code's match a calculation with all the electrons."}, "notes": ["Sites are numbered by element in the order of the structure's list, and are given only where an element's atoms differ by 0.05 e or more.", "A Bader charge is not an oxidation state: in a salt it's usually smaller, and in an alloy it also counts how the atoms share the space.", "Our own script averages the atoms' charges, and gives any maximum of the density on a bond between two like atoms of a non-metal or metalloid to those atoms.", "The remaining notes are on the crystal's structure and ground state.", "r²SCAN can choose the wrong magnetic order, or give one to a crystal that really has none."], "caution": "The crystal's structure or ground state is in some doubt; see the notes after the results.", "structure": {"cell": {"a": 6.947, "b": 6.458, "c": 6.728, "alpha": 88.11, "beta": 75.08, "gamma": 74.64}, "sites": [["V", "1a", 0, 0, 0], ["V", "1a", 0.0207, 0.6433, 0.2393], ["V", "1a", 0.1453, 0.8147, 0.6089], ["V", "1a", 0.1752, 0.4517, 0.8481], ["V", "1a", 0.3626, 0.7282, 0.9238], ["V", "1a", 0.4865, 1.038, 0.0081], ["V", "1a", 0.5304, 0.6465, 0.2426], ["V", "1a", 0.6465, 0.819, 0.6034], ["V", "1a", 0.8101, 0.7211, 0.9191], ["S", "1a", 0.203, 0.9343, 0.2609], ["S", "1a", 0.3031, 0.0691, 0.7361], ["S", "1a", 0.3632, 0.4104, 0.1227], ["S", "1a", 0.4692, 0.5412, 0.5938], ["S", "1a", 0.6993, 0.9294, 0.2544], ["S", "1a", 0.7927, 0.0637, 0.744], ["S", "1a", 0.8723, 0.3952, 0.1158], ["S", "1a", 0.9733, 0.5381, 0.5865]], "relaxed_in": "r²SCAN", "starting_structure": "a guess, made by putting other elements into another crystal's structure, and relaxing or resizing it with learned potentials"}, "values": {"mean_charges_e": {"V": 1.05, "S": -1.18}, "charges_of_unlike_sites_e": {"V1": 1.03, "V2": 1.19, "V3": 1.16, "V4": 1.07, "V5": 0.77, "V6": 1.12, "V7": 1.16, "V8": 1.18, "V9": 0.79, "S1": -1.23, "S2": -1.22, "S3": -1.17, "S4": -1.18, "S5": -1.24, "S6": -1.11, "S7": -1.16, "S8": -1.17}, "mean_basin_volumes_Å3": {"V": 10.7, "S": 23.1}}, "ground_state": {"method": "r²SCAN", "program": "our DFT code", "energy_above_hull_meV_per_atom": 139, "magnetic_order": "antiferromagnetic"}, "notes_on_the_results": {"notes": ["The remaining notes are on the crystal's structure and ground state.", "The crystal's relaxation moved far from the starting structure.", "Calculated moments can open a gap as narrow as this crystal's in one that is really a metal, as r²SCAN's do in TaSe₂, though a real gap may also be wider."]}, "run_times": {"this_property": ["Our DFT code, r²SCAN single point with Bader charges (34 atoms, 192 k-points, spin-polarised): 14 min on 16 vCPUs (AMD EPYC)."]}}